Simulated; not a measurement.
{"material": "Pnma Ni₂Ge(100) on P2₁/m ZrSe₃(001)", "family": "metals on semiconductors and insulators", "design": {"substrate": "ZrSe3", "film": "Ni2Ge", "fit": 1}, "method": "One abrupt interface between two stoichiometric slabs in vacuum, at 0 K, with the film strained to the substrate. Indices are on the axes of each space group's standard setting. Each crystal was relaxed beforehand in r²SCAN+rVV10 in VASP. The learned potential PET-MAD ranked its faces and endings, and with D3 chose the arrangement, and but for magnetic metals and some other magnets set the film's thinning and inner displacements and each slab's far face, which DFT holds as they are. r²SCAN+rVV10 in our DFT code (PAW, 480 eV, dipole correction) relaxed up to 6 Å on each side of the interface, and the same atoms of each slab alone, for up to three pairs of endings. The values are those of the pair with the highest work of separation less the cost of its two cuts, which is the potential's less what the bare slabs gain in DFT. Band edges are those of the unstrained bulk crystals in HSE06, plus any spin–orbit shift from r²SCAN in VASP, lined up by the atoms' potentials in each slab's middle, and followed to the interface along any field there.", "check_against_measurements": {"summary": "The barriers were compared with published measurements on 249 pairs, whatever face was measured and with a pair's two barriers related by its measured gap, and were 0.45 eV off for electrons and 0.53 for holes (root mean square), with the largest misses on wide gaps. Their differences between two substrates under one metal beat predicting none, though for electrons only narrowly without the gaps of over 5 eV, but those between two metals on one substrate didn't: they were 0.44 eV off against 0.38, though 70% of those measured at 0.2 eV or more had the right sign. The works were compared with those of 62 pairs, mostly from liquid drops on ceramics or glass and then raised by 28% (the median by which the solid metals' calculated surface energies exceed their liquids' measured surface tensions), and were 0.76 J/m² too high on average, most of all on nitrides, SiC and diamond, and their differences were worse than predicting none (1.04 against 0.54 J/m²). The dipole is unchecked. Where two metals' barriers were calculated to differ by 0.65 eV or more, the measured difference was typically a third of that, so a ranking of metals is the calculation's, and may not hold in real contacts. The 25 electron barriers that were calculated at 0.6 eV or less, with 1.5 eV or more for holes, were 0.5 eV too low on average. About a fifth of the library was added after this comparison: most of its magnets, ordered alloys and semimetals, every crystal of over 24 atoms, and those with Pr, Nd or a noble gas. Eleven electron barriers with those metals, seven of them Cr's, were then 0.77 eV off, or 0.43 without Cr on BN, which was 2.2 eV too low. Three more were stopped unfinished.", "properties": {"electron barrier": {"bar": "missed, with an error in a change of substrate of 0.63 eV, against a bar of 0.40 and 1.31 for predicting no change", "least_change_taken_as_resolved": "0.65 eV"}, "hole barrier": {"bar": "missed, with an error in a change of substrate of 0.80 eV, against a bar of 0.40 and 1.71 for predicting no change", "least_change_taken_as_resolved": "0.8 eV"}}, "failed": {"a barrier's change between two metals on one substrate": "an error of 0.44 eV, against a bar of 0.40 and 0.38 for predicting no change", "work of separation": "an error in a change of 1.04 J/m², against a bar of 0.45 and 0.54 for predicting no change"}}, "known_limit": "Against measurements of liquid metals on crystals with a gap, this method's works of separation did worse than predicting no change. They are those of ideal, clean faces, and can be many times the measured ones, above all on diamond, SiC and nitrides.", "warnings": ["Nothing tests how far the two crystals would react in time, or whether this interface could be grown. Other faces, endings or oxygen contents can give very different values."], "caution": "Some of these results are doubtful; see the notes after them.", "substrate": {"formula": "ZrSe3", "space_group": "P2_1/m", "lattice_lengths_A": [5.418, 3.761, 9.544], "face": "(001)", "cells_in_the_ending": 1, "outer_planes_before_relaxing": "Se₂, Zr at 1.7 Å, Se at 2.6 Å", "on_the_relaxed_bare_face": "each element's outermost atom lies at a depth of 0.0 Å for Se and 1.6 Å for Zr", "hse06_gap_eV": 0.95, "r2scan_rvv10_gap_without_spin_orbit_coupling_eV": 0.56, "spin_orbit_coupling_included": true, "bare_ionisation_energy_eV": 5.7, "bare_electron_affinity_eV": 4.75}, "film": {"formula": "Ni2Ge", "space_group": "Pnma", "lattice_lengths_A": [5.055, 3.787, 7.165], "face": "(100)", "cells_in_the_ending": 1, "outer_planes_before_relaxing": "Ni, NiGe at 0.7 Å, NiGe at 1.3 Å, Ni at 2.1 Å", "on_the_relaxed_bare_face": "each element's outermost atom lies at a depth of 0.0 Å for Ni and 0.4 Å for Ge", "note": "The lattice lengths are the unstrained crystal's, and the bare levels the strained film's.", "bare_work_function_eV": 4.82}, "fit": "3 cells of Ni₂Ge(100) on 4 of ZrSe₃(001), with [010] along [010], in 81.5 Å² and 186 atoms; the film is strained by +0.8% and −0.7% in the plane and −0.4% along its normal", "values": {"electron_barrier_eV": 0.2, "hole_barrier_eV": 0.75, "work_of_separation_J_per_m2": 1.18, "shortest_distance_across_A": 2.28, "interface_dipole_eV": -0.13}, "standard_errors": {"electron_barrier_eV": 0.2, "hole_barrier_eV": 0.2, "interface_dipole_eV": 0.2}, "definitions": {"electron_barrier_eV": "The substrate's conduction edge less the Fermi level.", "hole_barrier_eV": "The Fermi level less the substrate's valence edge.", "work_of_separation_J_per_m2": "The energy to part the interface into two relaxed slabs, with the film still strained.", "shortest_distance_across_A": "The shortest distance between an atom of the substrate and one of the film.", "interface_dipole_eV": "How far joining raises the film's levels against the substrate's, from where a common vacuum level puts them.", "standard_errors": "Rough allowances for tied endings, a field in a slab, charge in r²SCAN's bands or a semimetal's gap on the k-mesh. They aren't statistical, and leave out the method's own error."}, "search": ["the learned potential PET-MAD, with D3's dispersion, relaxed 32 placings, and has a work of separation of 1.30 J/m² for this one", "ZrSe₃ ends, before relaxing and in one cell of its face, in Se₂, Zr at 1.7 Å, Se at 2.6 Å", "Ni₂Ge ends, before relaxing and in one cell of its face, in Ni, NiGe at 0.7 Å, NiGe at 1.3 Å, Ni at 2.1 Å"], "other_endings": [], "bonding": "shortest distance across 2.28 Å (Ni–Se, the film's atom first); contacts within 1.17 times their covalent radii and 0.7 Å of both atoms' shortest: Ni–Se 8.6 per nm² at 2.28–2.67 Å, Ge–Se 1.2 per nm² at 2.80 Å", "structure": {"cell_A": [[3.761, 0.0, 0.0], [0.0, 21.671, 0.0], [0.0, 0.0, 53.76]], "symbols": "Se Se Zr Se Se Zr Se Se Se Se Zr Se Se Zr Se Se Se Se Zr Se Se Zr Se Se Se Se Zr Se Se Zr Se Se Se Se Zr Se Se Zr Se Se Se Se Zr Se Se Zr Se Se Se Se Zr Se Se Zr Se Se Se Se Zr Se Se Zr Se Se Se Se Zr Se Se Zr Se Se Se Se Zr Se Se Zr Se Se Se Se Zr Se Se Zr Se Se Se Se Zr Se Se Zr Se Se Ni Ni Ge Ge Ni Ni Ni Ni Ge Ge Ni Ni Ni Ni Ge Ge Ni Ni Ni Ni Ge Ge Ni Ni Ni Ni Ge Ge Ni Ni Ni Ni Ge Ge Ni Ni Ni Ni Ge Ge Ni Ni Ni Ni Ge Ge Ni Ni Ni Ni Ge Ge Ni Ni Ni Ni Ge Ge Ni Ni Ni Ni Ge Ge Ni Ni Ni Ni Ge Ge Ni Ni Ni Ni Ge Ge Ni Ni Ni Ni Ge Ge Ni Ni Ni Ni Ge Ge Ni Ni", "substrate_atoms": 96, "positions_from_the_learned_potential_A": [[0.94, 5.23, 7.44], [0.93, 2.16, 7.47], [2.82, 0.98, 9.09], [2.82, 3.69, 10.07], [0.94, 0.98, 11.07], [0.94, 3.69, 12.06], [2.82, 2.49, 13.66], [2.82, 4.84, 13.72], [0.94, 1.06, 16.9], [0.94, 3.41, 16.95], [2.82, 2.21, 18.56], [2.82, 4.92, 19.53], [0.94, 2.21, 20.55], [0.94, 4.92, 21.52], [2.82, 3.72, 23.12], [2.82, 0.66, 23.18], [0.94, 2.29, 26.36], [0.94, 4.64, 26.42], [2.82, 3.45, 28.02], [2.82, 0.72, 29.03], [0.94, 3.42, 29.97], [0.94, 0.71, 31.02], [2.82, 4.71, 32.47], [2.82, 2.08, 32.46], [0.94, 10.65, 7.44], [0.93, 7.57, 7.47], [2.82, 6.4, 9.09], [2.82, 9.11, 10.07], [0.94, 6.4, 11.07], [0.94, 9.11, 12.06], [2.82, 7.91, 13.66], [2.82, 10.26, 13.72], [0.94, 6.47, 16.9], [0.94, 8.83, 16.95], [2.82, 7.63, 18.56], [2.82, 10.34, 19.53], [0.94, 7.63, 20.55], [0.94, 10.34, 21.52], [2.82, 9.14, 23.12], [2.82, 6.08, 23.18], [0.94, 7.71, 26.36], [0.94, 10.06, 26.42], [2.82, 8.86, 28.02], [2.82, 6.16, 29.04], [0.94, 8.85, 30.01], [0.94, 6.13, 31.01], [2.83, 10.2, 32.53], [2.82, 7.34, 32.68], [0.94, 16.07, 7.44], [0.93, 12.99, 7.47], [2.82, 11.81, 9.09], [2.82, 14.52, 10.07], [0.94, 11.81, 11.07], [0.94, 14.52, 12.06], [2.82, 13.33, 13.66], [2.82, 15.68, 13.72], [0.94, 11.89, 16.9], [0.94, 14.25, 16.95], [2.82, 13.05, 18.56], [2.82, 15.76, 19.53], [0.94, 13.04, 20.55], [0.94, 15.76, 21.52], [2.82, 14.56, 23.12], [2.82, 11.5, 23.18], [0.94, 13.13, 26.36], [0.94, 15.48, 26.42], [2.82, 14.28, 28.02], [2.82, 11.58, 29.08], [0.94, 14.29, 30.01], [0.95, 11.62, 31.08], [2.83, 15.75, 32.54], [2.83, 13.01, 32.65], [0.94, 21.49, 7.44], [0.93, 18.41, 7.47], [2.82, 17.23, 9.09], [2.82, 19.94, 10.07], [0.94, 17.23, 11.07], [0.94, 19.94, 12.06], [2.82, 18.74, 13.66], [2.82, 21.1, 13.72], [0.94, 17.31, 16.9], [0.94, 19.66, 16.95], [2.82, 18.46, 18.56], [2.82, 21.18, 19.53], [0.94, 18.46, 20.55], [0.94, 21.18, 21.52], [2.82, 19.98, 23.12], [2.82, 16.91, 23.18], [0.94, 18.54, 26.36], [0.94, 20.9, 26.42], [2.82, 19.7, 28.02], [2.82, 17.0, 29.01], [0.94, 19.71, 29.99], [0.94, 17.02, 30.99], [2.82, 21.11, 32.68], [2.82, 18.38, 32.5], [0.94, 7.86, 46.32], [0.94, 3.22, 45.65], [0.94, 5.55, 45.86], [2.82, 9.14, 45.85], [2.82, 6.84, 45.11], [2.82, 4.42, 44.54], [0.94, 8.5, 43.99], [0.94, 5.98, 43.45], [0.94, 3.62, 43.28], [2.82, 7.3, 42.84], [2.82, 9.64, 42.6], [2.82, 4.94, 42.01], [0.94, 8.04, 41.52], [0.94, 3.33, 40.89], [0.94, 5.69, 40.75], [2.82, 9.3, 40.29], [2.82, 6.94, 40.14], [2.82, 4.44, 39.53], [0.94, 8.49, 39.04], [0.94, 6.01, 38.41], [0.94, 3.66, 38.27], [2.82, 7.23, 37.75], [2.82, 9.6, 37.73], [2.82, 4.9, 37.07], [0.94, 8.0, 36.51], [0.94, 3.27, 35.97], [0.94, 5.64, 35.55], [2.82, 9.27, 35.37], [2.82, 6.99, 35.05], [2.82, 4.44, 34.74], [0.94, 15.09, 46.32], [0.94, 10.44, 45.65], [0.94, 12.78, 45.86], [2.82, 16.37, 45.85], [2.82, 14.07, 45.11], [2.82, 11.65, 44.54], [0.94, 15.73, 43.99], [0.94, 13.21, 43.45], [0.94, 10.84, 43.28], [2.82, 14.52, 42.84], [2.82, 16.87, 42.6], [2.82, 12.16, 42.01], [0.94, 15.27, 41.52], [0.94, 10.55, 40.89], [0.94, 12.92, 40.75], [2.82, 16.53, 40.29], [2.82, 14.16, 40.14], [2.82, 11.67, 39.52], [0.94, 15.72, 39.01], [0.94, 13.22, 38.4], [0.94, 10.88, 38.3], [2.82, 14.43, 37.73], [2.82, 16.81, 37.67], [2.82, 12.07, 37.0], [0.94, 15.16, 36.44], [0.94, 10.48, 36.03], [0.94, 12.75, 35.55], [2.83, 16.37, 35.26], [2.82, 14.01, 35.17], [2.82, 11.51, 34.48], [0.94, 0.64, 46.32], [0.94, 17.66, 45.65], [0.94, 20.0, 45.86], [2.82, 1.92, 45.85], [2.82, 21.29, 45.11], [2.82, 18.87, 44.54], [0.94, 1.28, 43.99], [0.94, 20.43, 43.45], [0.94, 18.07, 43.28], [2.82, 0.07, 42.84], [2.82, 2.42, 42.6], [2.82, 19.38, 42.01], [0.94, 0.82, 41.52], [0.94, 17.78, 40.89], [0.94, 20.14, 40.75], [2.82, 2.08, 40.29], [2.82, 21.39, 40.14], [2.82, 18.9, 39.53], [0.94, 1.3, 39.0], [0.94, 20.48, 38.42], [0.94, 18.11, 38.29], [2.82, 0.01, 37.71], [2.82, 2.38, 37.62], [2.82, 19.34, 37.06], [0.94, 0.79, 36.43], [0.94, 17.63, 36.03], [0.94, 19.97, 35.53], [2.82, 2.01, 35.19], [2.82, 21.29, 35.11], [2.82, 18.68, 34.76]], "relaxed_positions_A": [[0.94, 5.23, 7.44], [0.93, 2.16, 7.47], [2.82, 0.98, 9.09], [2.82, 3.69, 10.07], [0.94, 0.98, 11.07], [0.94, 3.69, 12.06], [2.82, 2.49, 13.66], [2.82, 4.84, 13.72], [0.94, 1.06, 16.9], [0.94, 3.41, 16.95], [2.82, 2.21, 18.56], [2.82, 4.92, 19.53], [0.94, 2.21, 20.55], [0.94, 4.92, 21.52], [2.82, 3.72, 23.12], [2.82, 0.66, 23.18], [0.94, 2.29, 26.36], [0.94, 4.64, 26.42], [2.82, 3.45, 28.02], [2.82, 0.73, 29.0], [0.94, 3.43, 29.97], [0.94, 0.71, 31.0], [2.82, 4.7, 32.49], [2.82, 2.07, 32.4], [0.94, 10.65, 7.44], [0.93, 7.57, 7.47], [2.82, 6.4, 9.09], [2.82, 9.11, 10.07], [0.94, 6.4, 11.07], [0.94, 9.11, 12.06], [2.82, 7.91, 13.66], [2.82, 10.26, 13.72], [0.94, 6.47, 16.9], [0.94, 8.83, 16.95], [2.82, 7.63, 18.56], [2.82, 10.34, 19.53], [0.94, 7.63, 20.55], [0.94, 10.34, 21.52], [2.82, 9.14, 23.12], [2.82, 6.08, 23.18], [0.94, 7.71, 26.36], [0.94, 10.06, 26.42], [2.82, 8.86, 28.02], [2.82, 6.16, 29.04], [0.94, 8.86, 30.02], [0.94, 6.12, 31.02], [2.82, 10.22, 32.53], [2.82, 7.33, 32.68], [0.94, 16.07, 7.44], [0.93, 12.99, 7.47], [2.82, 11.81, 9.09], [2.82, 14.52, 10.07], [0.94, 11.81, 11.07], [0.94, 14.52, 12.06], [2.82, 13.33, 13.66], [2.82, 15.68, 13.72], [0.94, 11.89, 16.9], [0.94, 14.25, 16.95], [2.82, 13.05, 18.56], [2.82, 15.76, 19.53], [0.94, 13.04, 20.55], [0.94, 15.76, 21.52], [2.82, 14.56, 23.12], [2.82, 11.5, 23.18], [0.94, 13.13, 26.36], [0.94, 15.48, 26.42], [2.82, 14.28, 28.02], [2.82, 11.59, 29.07], [0.94, 14.3, 30.01], [0.94, 11.63, 31.09], [2.82, 15.76, 32.48], [2.82, 13.01, 32.71], [0.94, 21.49, 7.44], [0.93, 18.41, 7.47], [2.82, 17.23, 9.09], [2.82, 19.94, 10.07], [0.94, 17.23, 11.07], [0.94, 19.94, 12.06], [2.82, 18.74, 13.66], [2.82, 21.1, 13.72], [0.94, 17.31, 16.9], [0.94, 19.66, 16.95], [2.82, 18.46, 18.56], [2.82, 21.18, 19.53], [0.94, 18.46, 20.55], [0.94, 21.18, 21.52], [2.82, 19.98, 23.12], [2.82, 16.91, 23.18], [0.94, 18.54, 26.36], [0.94, 20.9, 26.42], [2.82, 19.7, 28.02], [2.82, 17.01, 29.0], [0.94, 19.72, 29.99], [0.94, 17.05, 30.99], [2.82, 21.09, 32.66], [2.82, 18.43, 32.51], [0.94, 7.84, 46.35], [0.94, 3.2, 45.68], [0.95, 5.53, 45.89], [2.82, 9.12, 45.88], [2.82, 6.82, 45.14], [2.82, 4.4, 44.57], [0.94, 8.48, 44.02], [0.94, 5.96, 43.49], [0.94, 3.6, 43.31], [2.82, 7.28, 42.87], [2.82, 9.62, 42.63], [2.82, 4.91, 42.04], [0.94, 8.02, 41.55], [0.94, 3.31, 40.93], [0.94, 5.67, 40.78], [2.82, 9.28, 40.32], [2.82, 6.92, 40.17], [2.82, 4.39, 39.52], [0.94, 8.52, 39.05], [0.94, 6.03, 38.47], [0.94, 3.69, 38.23], [2.82, 7.24, 37.8], [2.82, 9.61, 37.76], [2.82, 4.96, 37.05], [0.94, 7.96, 36.52], [0.94, 3.22, 35.98], [0.94, 5.6, 35.51], [2.82, 9.22, 35.41], [2.82, 6.95, 35.07], [2.82, 4.37, 34.76], [0.94, 15.06, 46.35], [0.94, 10.42, 45.68], [0.95, 12.76, 45.89], [2.82, 16.35, 45.88], [2.82, 14.05, 45.14], [2.82, 11.62, 44.57], [0.94, 15.71, 44.02], [0.94, 13.19, 43.49], [0.94, 10.82, 43.31], [2.82, 14.5, 42.87], [2.82, 16.84, 42.63], [2.82, 12.14, 42.04], [0.94, 15.25, 41.55], [0.94, 10.53, 40.93], [0.94, 12.9, 40.78], [2.82, 16.51, 40.32], [2.82, 14.14, 40.17], [2.82, 11.63, 39.53], [0.94, 15.76, 39.01], [0.94, 13.24, 38.45], [0.94, 10.9, 38.3], [2.82, 14.45, 37.77], [2.82, 16.82, 37.67], [2.82, 12.11, 37.0], [0.94, 15.13, 36.45], [0.94, 10.43, 36.05], [0.94, 12.71, 35.57], [2.82, 16.34, 35.27], [2.82, 13.97, 35.19], [2.82, 11.45, 34.51], [0.94, 0.62, 46.35], [0.94, 17.64, 45.68], [0.95, 19.98, 45.89], [2.82, 1.9, 45.88], [2.82, 21.27, 45.14], [2.82, 18.85, 44.57], [0.94, 1.26, 44.02], [0.94, 20.41, 43.49], [0.94, 18.04, 43.31], [2.82, 0.05, 42.87], [2.82, 2.4, 42.63], [2.82, 19.36, 42.04], [0.94, 0.8, 41.55], [0.94, 17.76, 40.93], [0.94, 20.12, 40.78], [2.82, 2.06, 40.32], [2.82, 21.37, 40.17], [2.82, 18.85, 39.53], [0.94, 1.35, 39.0], [0.94, 20.5, 38.47], [0.94, 18.15, 38.26], [2.82, 0.04, 37.75], [2.82, 2.39, 37.61], [2.82, 19.41, 37.05], [0.94, 0.73, 36.43], [0.94, 17.59, 36.06], [0.94, 19.93, 35.49], [2.82, 1.98, 35.2], [2.82, 21.26, 35.09], [2.82, 18.62, 34.79]], "largest_force_eV_per_A": 0.017}, "notes_on_the_results": {"warnings": ["The Fermi level has reached r²SCAN's own conduction band, whose carriers hold it back, so the barriers are less sure. The edges are read just behind the relaxed atoms."]}, "run_times": ["structure search with the learned potential PET-MAD and D3 (186 atoms): 247 s on 16 vCPUs (AMD EPYC).", "r²SCAN+rVV10 potentials and edges of a bulk crystal in our DFT code (8 atoms): 10 s on 16 vCPUs (AMD EPYC).", "HSE06 band edges of a bulk crystal in our DFT code (8 atoms): 9 s on 16 vCPUs (AMD EPYC).", "r²SCAN+rVV10 relaxation of a slab in our DFT code, 3 runs (90 to 186 atoms): 184 to 1,975 s each on 16 vCPUs (AMD EPYC, Intel Xeon).", "r²SCAN+rVV10 single point of a slab in our DFT code (186 atoms): 425 s on 60 vCPUs (AMD EPYC).", "r²SCAN+rVV10 single point of a slab in our DFT code, 2 runs (90 to 96 atoms): 216 to 231 s each on 16 vCPUs (AMD EPYC, Intel Xeon)."]}